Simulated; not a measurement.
{"material": "Fd-3m ScNi₂(111) on Fm-3m Ba₂MgWO₆(100)", "family": "metals on semiconductors and insulators", "design": {"substrate": "Ba2MgWO6", "film": "ScNi2", "fit": 1}, "method": "One abrupt interface between two stoichiometric slabs in vacuum, at 0 K, with the film strained to the substrate. Indices are on the axes of each space group's standard setting. Each crystal was relaxed beforehand in r²SCAN+rVV10 in VASP. The learned potential PET-MAD ranked its faces and endings, and with D3 chose the arrangement, and but for magnetic metals and some other magnets set the film's thinning and inner displacements and each slab's far face, which DFT holds as they are. r²SCAN+rVV10 in our DFT code (PAW, 480 eV, dipole correction) relaxed up to 6 Å on each side of the interface, and the same atoms of each slab alone, for up to three pairs of endings. The values are those of the pair with the highest work of separation less the cost of its two cuts, which is the potential's less what the bare slabs gain in DFT. Band edges are those of the unstrained bulk crystals in HSE06, plus any spin–orbit shift from r²SCAN in VASP, lined up by the atoms' potentials in each slab's middle, and followed to the interface along any field there.", "check_against_measurements": {"summary": "The barriers were compared with published measurements on 249 pairs, whatever face was measured and with a pair's two barriers related by its measured gap, and were 0.45 eV off for electrons and 0.53 for holes (root mean square), with the largest misses on wide gaps. Their differences between two substrates under one metal beat predicting none, though for electrons only narrowly without the gaps of over 5 eV, but those between two metals on one substrate didn't: they were 0.44 eV off against 0.38, though 70% of those measured at 0.2 eV or more had the right sign. The works were compared with those of 62 pairs, mostly from liquid drops on ceramics or glass and then raised by 28% (the median by which the solid metals' calculated surface energies exceed their liquids' measured surface tensions), and were 0.76 J/m² too high on average, most of all on nitrides, SiC and diamond, and their differences were worse than predicting none (1.04 against 0.54 J/m²). The dipole is unchecked. Where two metals' barriers were calculated to differ by 0.65 eV or more, the measured difference was typically a third of that, so a ranking of metals is the calculation's, and may not hold in real contacts. The 25 electron barriers that were calculated at 0.6 eV or less, with 1.5 eV or more for holes, were 0.5 eV too low on average. About a fifth of the library was added after this comparison: most of its magnets, ordered alloys and semimetals, every crystal of over 24 atoms, and those with Pr, Nd or a noble gas. Eleven electron barriers with those metals, seven of them Cr's, were then 0.77 eV off, or 0.43 without Cr on BN, which was 2.2 eV too low. Three more were stopped unfinished.", "properties": {"electron barrier": {"bar": "missed, with an error in a change of substrate of 0.63 eV, against a bar of 0.40 and 1.31 for predicting no change", "least_change_taken_as_resolved": "0.65 eV"}, "hole barrier": {"bar": "missed, with an error in a change of substrate of 0.80 eV, against a bar of 0.40 and 1.71 for predicting no change", "least_change_taken_as_resolved": "0.8 eV"}}, "failed": {"a barrier's change between two metals on one substrate": "an error of 0.44 eV, against a bar of 0.40 and 0.38 for predicting no change", "work of separation": "an error in a change of 1.04 J/m², against a bar of 0.45 and 0.54 for predicting no change"}}, "known_limit": "Against measurements of liquid metals on crystals with a gap, this method's works of separation did worse than predicting no change. They are those of ideal, clean faces, and can be many times the measured ones, above all on diamond, SiC and nitrides. Our DFT code often warns that a k-mesh, which is shifted off Γ, lacks the crystal's symmetry. For 107 bulk crystals with that warning, the HSE06 gaps were within 0.1 eV of VASP's. Its effect on the slabs is untested.", "warnings": ["Nothing tests how far the two crystals would react in time, or whether this interface could be grown. Other faces, endings or oxygen contents can give very different values."], "caution": "Some of these results are doubtful; see the notes after them.", "substrate": {"formula": "Ba2MgWO6", "space_group": "Fm-3m", "lattice_lengths_A": [8.076, 8.076, 8.076], "face": "(100)", "cells_in_the_ending": 1, "outer_planes_before_relaxing": "MgWO₄, Ba₂O₂ at 2.0 Å", "on_the_relaxed_bare_face": "each element's outermost atom lies at a depth of 0.0 Å for O, 0.0 Å for Mg, 0.2 Å for W and 2.0 Å for Ba", "hse06_gap_eV": 4.29, "r2scan_rvv10_gap_without_spin_orbit_coupling_eV": 3.31, "spin_orbit_coupling_included": true, "bare_ionisation_energy_eV": 7.36, "bare_electron_affinity_eV": 3.07}, "film": {"formula": "ScNi2", "space_group": "Fd-3m", "lattice_lengths_A": [6.838, 6.838, 6.838], "face": "(111)", "cells_in_the_ending": 1, "outer_planes_before_relaxing": "Sc, Ni₃ at 1.5 Å, Sc at 3.0 Å", "on_the_relaxed_bare_face": "each element's outermost atom lies at a depth of 0.0 Å for Sc and 1.3 Å for Ni", "note": "The lattice lengths are the unstrained crystal's, and the bare levels the strained film's.", "bare_work_function_eV": 2.71}, "fit": "5 cells of ScNi₂(111) on 3 of Ba₂MgWO₆(100), with [1-21] along [001], in 97.8 Å² and 240 atoms; the film is strained by +0.2% and −3.6% in the plane and +1.3% along its normal", "values": {"electron_barrier_eV": 0.45, "hole_barrier_eV": 3.84, "work_of_separation_J_per_m2": 2.7, "shortest_distance_across_A": 2.12, "interface_dipole_eV": -0.81}, "standard_errors": {}, "definitions": {"electron_barrier_eV": "The substrate's conduction edge less the Fermi level.", "hole_barrier_eV": "The Fermi level less the substrate's valence edge.", "work_of_separation_J_per_m2": "The energy to part the interface into two relaxed slabs, with the film still strained.", "shortest_distance_across_A": "The shortest distance between an atom of the substrate and one of the film.", "interface_dipole_eV": "How far joining raises the film's levels against the substrate's, from where a common vacuum level puts them."}, "search": ["the learned potential PET-MAD, with D3's dispersion, relaxed 72 placings of 9 pairs of endings, and has a work of separation of 2.95 J/m² for this one", "Ba₂MgWO₆ ends, before relaxing and in one cell of its face, in MgWO₄, Ba₂O₂ at 2.0 Å", "ScNi₂ ends, before relaxing and in one cell of its face, in Sc, Ni₃ at 1.5 Å, Sc at 3.0 Å"], "other_endings": ["in the same DFT with ScNi₂ ending in Sc, Ni at 0.5 Å, Sc at 1.0 Å, Ni₃ at 2.5 Å, which ranks 0.14 J/m² behind: electron barrier 0.40 eV, hole barrier 3.89 eV, dipole +0.25 eV and work of separation 2.42 J/m², with a bare work function of 3.72 eV for ScNi₂ and Sc–O nearest across (its joined cell's furthest atom, of O, moved 1.32 Å; less sure, for a rearranged joined cell and the start of a reaction or of mixing)", "in the same DFT with Ba₂MgWO₆ ending in Ba₂O₂, MgWO₄ at 2.1 Å, which ranks 0.99 J/m² behind: electron barrier 0.20 eV, hole barrier 4.09 eV, dipole +1.71 eV and work of separation 1.71 J/m², with a bare ionisation energy of 5.09 eV for Ba₂MgWO₆ and Sc–O nearest across (its joined cell's furthest atom, of Sc, moved 1.32 Å; less sure, for charge in r²SCAN's own bands and a rearranged joined cell)"], "bonding": "shortest distance across 2.12 Å (Sc–O, the film's atom first); contacts within 1.17 times their covalent radii and 0.7 Å of both atoms' shortest: Sc–O 20.4 per nm² at 2.12–2.55 Å, Ni–W 5.1 per nm² at 2.37–3.09 Å, Sc–W 1.0 per nm² at 2.90 Å", "structure": {"cell_A": [[5.71, 5.71, 0.0], [-11.421, 5.71, 0.0], [0.0, 0.0, 44.8]], "symbols": "O Ba Ba O Mg W O O O O O Ba Ba O Mg W O O O O O Ba Ba O Mg W O O O O O Ba Ba O Mg W O O O O O Ba Ba O Mg W O O O O O Ba Ba O Mg W O O O O O Ba Ba O Mg W O O O O O Ba Ba O Mg W O O O O O Ba Ba O Mg W O O O O O Ba Ba O Mg W O O O O O Ba Ba O Mg W O O O O O Ba Ba O Mg W O O O O O Ba Ba O Mg W O O O O O Ba Ba O Mg W O O O O O Ba Ba O Mg W O O O O Ni Sc Ni Ni Ni Sc Ni Sc Ni Ni Ni Sc Ni Sc Ni Ni Ni Sc Ni Sc Ni Ni Ni Sc Ni Sc Ni Ni Ni Sc Ni Sc Ni Ni Ni Sc Ni Sc Ni Ni Ni Sc Ni Sc Ni Ni Ni Sc Ni Sc Ni Ni Ni Sc Ni Sc Ni Ni Ni Sc Ni Sc Ni Ni Ni Sc Ni Sc Ni Ni Ni Sc Ni Sc Ni Ni Ni Sc Ni Sc Ni Ni Ni Sc Ni Sc Ni Ni Ni Sc", "substrate_atoms": 150, "positions_from_the_learned_potential_A": [[-5.72, 5.71, 6.89], [0.0, 8.56, 7.07], [-2.85, 5.71, 7.07], [-2.85, 8.56, 7.1], [-5.71, 5.71, 8.93], [-2.85, 8.57, 9.03], [-1.5, 7.2, 9.03], [-4.21, 9.92, 9.02], [-7.2, 4.21, 9.02], [-4.21, 7.2, 9.02], [-2.85, 8.57, 10.96], [-2.85, 5.71, 11.06], [-5.71, 8.57, 11.06], [-5.71, 5.71, 11.15], [-2.86, 8.57, 13.07], [-5.71, 5.71, 13.07], [-4.35, 10.06, 13.07], [-1.36, 7.08, 13.07], [-4.35, 7.08, 13.07], [-7.08, 4.35, 13.07], [-5.71, 5.71, 15.0], [-5.71, 8.57, 15.09], [-2.86, 5.71, 15.09], [-2.86, 8.57, 15.18], [-5.71, 5.71, 17.11], [-2.86, 8.57, 17.11], [-1.49, 7.2, 17.11], [-4.22, 9.93, 17.11], [-7.2, 4.22, 17.11], [-4.22, 7.2, 17.11], [-2.86, 8.57, 19.04], [-2.86, 5.71, 19.13], [-5.71, 8.57, 19.13], [-5.71, 5.71, 19.22], [-2.87, 8.58, 21.15], [-5.73, 5.71, 21.13], [-4.34, 10.07, 21.17], [-1.36, 7.07, 21.17], [-4.36, 7.07, 21.17], [-7.08, 4.34, 21.17], [-5.72, 5.7, 23.09], [-5.75, 8.57, 23.07], [-2.87, 5.73, 23.05], [-2.86, 8.56, 23.35], [-5.77, 5.71, 25.15], [-2.87, 8.68, 25.35], [-1.46, 7.18, 25.27], [-4.43, 9.81, 25.19], [-7.07, 4.15, 25.22], [-4.22, 7.11, 25.27], [5.7, 5.71, 6.89], [-5.71, 8.56, 7.07], [-8.56, 5.71, 7.07], [-8.56, 8.56, 7.1], [5.71, 5.71, 8.93], [2.86, 2.86, 9.03], [-7.21, 7.2, 9.03], [1.5, 4.21, 9.02], [-7.2, 9.92, 9.02], [-9.92, 7.2, 9.02], [-8.56, 8.57, 10.96], [-8.56, 5.71, 11.06], [0.0, 2.86, 11.06], [-5.71, 11.42, 11.15], [-8.57, 8.57, 13.07], [-11.42, 5.71, 13.07], [1.36, 4.35, 13.07], [-7.08, 7.08, 13.07], [-10.06, 7.08, 13.07], [4.35, 4.35, 13.07], [-11.42, 5.71, 15.0], [0.0, 2.86, 15.09], [-8.57, 5.71, 15.09], [2.86, 2.86, 15.18], [0.0, 0.0, 17.11], [2.86, 2.86, 17.11], [-7.2, 7.2, 17.11], [1.49, 4.22, 17.11], [4.22, 4.22, 17.11], [1.49, 1.49, 17.11], [2.86, 2.86, 19.04], [-8.57, 5.71, 19.13], [0.0, 2.86, 19.13], [0.0, 0.0, 19.22], [-8.57, 8.56, 21.16], [-11.41, 5.71, 21.14], [1.36, 4.34, 21.16], [-7.09, 7.06, 21.17], [1.37, 1.37, 21.18], [4.35, 4.35, 21.17], [-5.7, 11.41, 23.1], [0.03, 2.84, 23.06], [-8.58, 5.78, 23.22], [2.85, 2.86, 23.43], [-11.39, 5.7, 25.21], [-8.55, 8.53, 25.59], [-7.01, 7.32, 25.31], [1.46, 4.33, 25.36], [4.18, 4.29, 25.42], [1.38, 1.61, 25.33], [-0.01, 5.71, 6.89], [0.0, 2.85, 7.07], [2.87, 5.71, 7.07], [-2.85, 2.85, 7.1], [-0.0, 5.71, 8.93], [-2.85, 2.86, 9.03], [-1.5, 1.49, 9.03], [-4.21, 4.21, 9.02], [-1.49, 4.21, 9.02], [1.5, 7.2, 9.02], [-2.85, 2.86, 10.96], [2.86, 5.71, 11.06], [-5.71, 2.86, 11.06], [0.0, 5.71, 11.15], [-2.86, 2.86, 13.07], [0.0, 5.71, 13.07], [-4.35, 4.35, 13.07], [-1.36, 1.36, 13.07], [1.36, 7.08, 13.07], [-1.36, 4.35, 13.07], [0.0, 5.71, 15.0], [0.0, 8.57, 15.09], [2.86, 5.71, 15.09], [-2.86, 2.86, 15.18], [0.0, 5.71, 17.11], [-2.86, 2.86, 17.11], [-1.49, 1.49, 17.11], [-4.22, 4.22, 17.11], [-1.49, 4.22, 17.11], [1.49, 7.2, 17.11], [-2.86, 2.86, 19.04], [2.86, 5.71, 19.13], [-5.71, 2.86, 19.13], [0.0, 5.71, 19.22], [-2.85, 2.85, 21.13], [0.0, 5.71, 21.12], [-4.35, 4.34, 21.18], [-1.36, 1.37, 21.18], [1.37, 7.07, 21.17], [-1.37, 4.34, 21.16], [-0.0, 5.7, 23.07], [0.0, 8.56, 23.05], [2.88, 5.67, 23.1], [-2.85, 2.88, 23.47], [-0.0, 5.73, 25.08], [-2.88, 2.86, 25.45], [-1.44, 1.38, 25.25], [-4.31, 4.3, 25.45], [-1.45, 4.36, 25.35], [1.36, 7.17, 25.3], [-3.33, 10.14, 37.91], [-6.01, 10.9, 37.56], [-7.73, 4.04, 36.01], [-9.44, 5.75, 36.02], [-4.31, 9.17, 36.02], [-6.02, 10.89, 34.58], [-5.27, 8.21, 34.05], [-3.38, 10.11, 33.57], [4.04, 5.51, 32.08], [-5.67, 9.52, 32.08], [-10.8, 6.09, 32.05], [-3.39, 10.11, 30.58], [-6.08, 10.8, 30.08], [-5.35, 8.17, 29.49], [-4.74, 10.31, 28.17], [-3.01, 8.6, 27.76], [-8.16, 5.14, 28.16], [-5.57, 8.44, 26.41], [-1.05, 2.15, 37.91], [-3.72, 2.9, 37.56], [0.26, 1.76, 36.01], [-1.45, 3.47, 36.02], [-2.02, 1.18, 36.02], [-3.73, 2.9, 34.58], [2.73, 5.93, 34.05], [-1.09, 2.11, 33.57], [-5.09, 3.25, 32.06], [2.33, 7.24, 32.07], [-2.8, 3.82, 32.07], [-1.08, 2.06, 30.69], [-3.71, 2.85, 30.08], [2.69, 5.86, 29.5], [-2.5, 2.48, 27.85], [-0.84, 0.71, 28.2], [-0.29, 2.97, 28.52], [2.8, 5.82, 26.39], [-7.9, 9.0, 37.91], [0.85, 4.05, 37.56], [-6.59, 8.61, 36.01], [3.12, 4.61, 36.02], [-8.87, 8.03, 36.02], [0.84, 4.04, 34.58], [-9.84, 7.07, 34.05], [-7.94, 8.96, 33.57], [-0.52, 4.39, 32.08], [1.2, 2.67, 32.1], [1.77, 4.96, 32.12], [-8.0, 8.89, 30.52], [0.91, 4.0, 30.17], [-9.88, 6.97, 29.24], [2.02, 3.51, 28.0], [-7.68, 7.5, 27.93], [-7.12, 9.82, 28.1], [-0.11, 2.9, 26.22], [-4.48, 5.57, 37.91], [-7.15, 6.33, 37.56], [-3.16, 5.18, 36.01], [-4.87, 6.89, 36.02], [-5.45, 4.61, 36.02], [-7.16, 6.32, 34.58], [-6.41, 3.64, 34.05], [-4.52, 5.54, 33.57], [-8.53, 6.67, 32.07], [-6.81, 4.96, 32.06], [-6.24, 7.25, 32.05], [-4.56, 5.5, 30.64], [-7.26, 6.3, 30.07], [-6.48, 3.58, 29.41], [-5.89, 5.89, 28.2], [-4.22, 4.16, 28.11], [-3.68, 6.44, 28.4], [-0.06, 8.53, 26.33], [0.09, 6.72, 37.91], [-2.58, 7.47, 37.56], [1.4, 6.32, 36.01], [-0.31, 8.04, 36.02], [-0.88, 5.75, 36.02], [-2.59, 7.46, 34.58], [-1.84, 4.79, 34.05], [0.05, 6.68, 33.57], [-3.96, 7.82, 32.08], [-2.24, 6.11, 32.07], [-1.66, 8.4, 32.1], [0.02, 6.64, 30.62], [-2.63, 7.52, 30.14], [-1.94, 4.71, 29.43], [-1.29, 6.96, 28.25], [0.38, 5.26, 28.23], [1.01, 7.47, 28.27], [-2.83, 5.77, 26.28]], "relaxed_positions_A": [[-5.72, 5.71, 6.89], [0.0, 8.56, 7.07], [-2.85, 5.71, 7.07], [-2.85, 8.56, 7.1], [-5.71, 5.71, 8.93], [-2.85, 8.57, 9.03], [-1.5, 7.2, 9.03], [-4.21, 9.92, 9.02], [-7.2, 4.21, 9.02], [-4.21, 7.2, 9.02], [-2.85, 8.57, 10.96], [-2.85, 5.71, 11.06], [-5.71, 8.57, 11.06], [-5.71, 5.71, 11.15], [-2.86, 8.57, 13.07], [-5.71, 5.71, 13.07], [-4.35, 10.06, 13.07], [-1.36, 7.08, 13.07], [-4.35, 7.08, 13.07], [-7.08, 4.35, 13.07], [-5.71, 5.71, 15.0], [-5.71, 8.57, 15.09], [-2.86, 5.71, 15.09], [-2.86, 8.57, 15.18], [-5.71, 5.71, 17.11], [-2.86, 8.57, 17.11], [-1.49, 7.2, 17.11], [-4.22, 9.93, 17.11], [-7.2, 4.22, 17.11], [-4.22, 7.2, 17.11], [-2.86, 8.57, 19.04], [-2.86, 5.71, 19.13], [-5.71, 8.57, 19.13], [-5.71, 5.71, 19.22], [-2.86, 8.59, 21.22], [-5.73, 5.71, 21.14], [-4.34, 10.06, 21.15], [-1.36, 7.07, 21.15], [-4.35, 7.07, 21.15], [-7.07, 4.34, 21.15], [-5.72, 5.71, 23.08], [-5.76, 8.57, 23.11], [-2.87, 5.72, 23.07], [-2.85, 8.54, 23.35], [-5.76, 5.7, 25.14], [-2.83, 8.63, 25.43], [-1.46, 7.15, 25.31], [-4.42, 9.76, 25.2], [-7.07, 4.16, 25.2], [-4.19, 7.07, 25.28], [5.7, 5.71, 6.89], [-5.71, 8.56, 7.07], [-8.56, 5.71, 7.07], [-8.56, 8.56, 7.1], [5.71, 5.71, 8.93], [2.86, 2.86, 9.03], [-7.21, 7.2, 9.03], [1.5, 4.21, 9.02], [-7.2, 9.92, 9.02], [-9.92, 7.2, 9.02], [-8.56, 8.57, 10.96], [-8.56, 5.71, 11.06], [0.0, 2.86, 11.06], [-5.71, 11.42, 11.15], [-8.57, 8.57, 13.07], [-11.42, 5.71, 13.07], [1.36, 4.35, 13.07], [-7.08, 7.08, 13.07], [-10.06, 7.08, 13.07], [4.35, 4.35, 13.07], [-11.42, 5.71, 15.0], [0.0, 2.86, 15.09], [-8.57, 5.71, 15.09], [2.86, 2.86, 15.18], [0.0, 0.0, 17.11], [2.86, 2.86, 17.11], [-7.2, 7.2, 17.11], [1.49, 4.22, 17.11], [4.22, 4.22, 17.11], [1.49, 1.49, 17.11], [2.86, 2.86, 19.04], [-8.57, 5.71, 19.13], [0.0, 2.86, 19.13], [0.0, 0.0, 19.22], [-8.56, 8.56, 21.23], [-11.4, 5.7, 21.15], [1.36, 4.35, 21.13], [-7.08, 7.06, 21.14], [1.37, 1.36, 21.15], [4.36, 4.35, 21.14], [-5.69, 11.41, 23.09], [0.06, 2.84, 23.08], [-8.57, 5.8, 23.31], [2.86, 2.86, 23.33], [-11.37, 5.67, 25.21], [-8.53, 8.54, 25.71], [-6.99, 7.32, 25.31], [1.45, 4.32, 25.37], [4.17, 4.29, 25.42], [1.4, 1.6, 25.33], [-0.01, 5.71, 6.89], [0.0, 2.85, 7.07], [2.87, 5.71, 7.07], [-2.85, 2.85, 7.1], [-0.0, 5.71, 8.93], [-2.85, 2.86, 9.03], [-1.5, 1.49, 9.03], [-4.21, 4.21, 9.02], [-1.49, 4.21, 9.02], [1.5, 7.2, 9.02], [-2.85, 2.86, 10.96], [2.86, 5.71, 11.06], [-5.71, 2.86, 11.06], [0.0, 5.71, 11.15], [-2.86, 2.86, 13.07], [0.0, 5.71, 13.07], [-4.35, 4.35, 13.07], [-1.36, 1.36, 13.07], [1.36, 7.08, 13.07], [-1.36, 4.35, 13.07], [0.0, 5.71, 15.0], [0.0, 8.57, 15.09], [2.86, 5.71, 15.09], [-2.86, 2.86, 15.18], [0.0, 5.71, 17.11], [-2.86, 2.86, 17.11], [-1.49, 1.49, 17.11], [-4.22, 4.22, 17.11], [-1.49, 4.22, 17.11], [1.49, 7.2, 17.11], [-2.86, 2.86, 19.04], [2.86, 5.71, 19.13], [-5.71, 2.86, 19.13], [0.0, 5.71, 19.22], [-2.84, 2.84, 21.21], [0.01, 5.71, 21.13], [-4.34, 4.34, 21.16], [-1.35, 1.36, 21.17], [1.37, 7.07, 21.16], [-1.36, 4.34, 21.15], [0.0, 5.71, 23.06], [0.01, 8.57, 23.07], [2.89, 5.64, 23.13], [-2.83, 2.86, 23.44], [0.0, 5.73, 25.08], [-2.87, 2.84, 25.49], [-1.42, 1.36, 25.27], [-4.3, 4.29, 25.34], [-1.4, 4.32, 25.31], [1.37, 7.15, 25.28], [-3.35, 10.16, 37.96], [-6.02, 10.91, 37.61], [-7.75, 4.05, 36.06], [-9.46, 5.77, 36.07], [-4.32, 9.19, 36.07], [-6.03, 10.9, 34.63], [-5.29, 8.23, 34.1], [-3.39, 10.12, 33.62], [4.02, 5.52, 32.11], [-5.69, 9.54, 32.11], [-10.82, 6.11, 32.09], [-3.41, 10.13, 30.64], [-6.11, 10.81, 30.1], [-5.37, 8.19, 29.55], [-4.77, 10.31, 28.21], [-3.02, 8.65, 27.79], [-8.21, 5.18, 28.22], [-5.56, 8.39, 26.45], [-1.07, 2.16, 37.96], [-3.74, 2.92, 37.61], [0.25, 1.77, 36.06], [-1.47, 3.48, 36.07], [-2.04, 1.19, 36.07], [-3.75, 2.91, 34.63], [2.71, 5.94, 34.1], [-1.11, 2.13, 33.62], [-5.11, 3.26, 32.1], [2.31, 7.26, 32.12], [-2.83, 3.84, 32.11], [-1.11, 2.07, 30.73], [-3.73, 2.85, 30.13], [2.66, 5.87, 29.54], [-2.55, 2.52, 27.85], [-0.9, 0.73, 28.24], [-0.34, 2.98, 28.53], [2.78, 5.81, 26.4], [-7.92, 9.02, 37.96], [0.83, 4.06, 37.61], [-6.61, 8.62, 36.06], [3.1, 4.62, 36.07], [-8.89, 8.05, 36.07], [0.82, 4.05, 34.63], [-9.85, 7.09, 34.1], [-7.96, 8.98, 33.62], [-0.54, 4.4, 32.11], [1.17, 2.69, 32.15], [1.75, 4.98, 32.15], [-8.04, 8.88, 30.58], [0.87, 3.99, 30.19], [-9.93, 6.97, 29.25], [2.0, 3.51, 28.03], [-7.7, 7.53, 27.97], [-7.13, 9.84, 28.13], [-0.07, 2.89, 26.22], [-4.49, 5.59, 37.96], [-7.17, 6.34, 37.61], [-3.18, 5.2, 36.06], [-4.89, 6.91, 36.07], [-5.47, 4.62, 36.07], [-7.18, 6.34, 34.63], [-6.43, 3.66, 34.1], [-4.53, 5.55, 33.62], [-8.55, 6.68, 32.13], [-6.83, 4.98, 32.1], [-6.26, 7.26, 32.1], [-4.59, 5.52, 30.68], [-7.29, 6.33, 30.1], [-6.51, 3.59, 29.42], [-5.94, 5.91, 28.24], [-4.29, 4.2, 28.24], [-3.73, 6.48, 28.38], [-0.0, 8.57, 26.33], [0.07, 6.73, 37.96], [-2.6, 7.49, 37.61], [1.39, 6.34, 36.06], [-0.32, 8.05, 36.07], [-0.9, 5.76, 36.07], [-2.61, 7.48, 34.63], [-1.86, 4.8, 34.1], [0.03, 6.69, 33.62], [-3.97, 7.83, 32.12], [-2.26, 6.12, 32.11], [-1.68, 8.41, 32.12], [-0.0, 6.66, 30.67], [-2.66, 7.53, 30.15], [-1.96, 4.74, 29.46], [-1.32, 6.95, 28.26], [0.35, 5.27, 28.29], [0.97, 7.48, 28.31], [-2.84, 5.66, 26.3]], "largest_force_eV_per_A": 0.032}, "notes_on_the_results": {"warnings": ["The joined cell has rearranged, moving an atom of Sc in ScNi₂ by 2.3 Å, and another search could end elsewhere."]}, "run_times": ["structure search with the learned potential PET-MAD and D3 (240 atoms): 1,015 s on 16 vCPUs (AMD EPYC).", "r²SCAN+rVV10 potentials and edges of a bulk crystal in our DFT code (10 atoms): 14 s on 16 vCPUs (AMD EPYC).", "HSE06 band edges of a bulk crystal in our DFT code (10 atoms): 14 s on 16 vCPUs (AMD EPYC).", "r²SCAN+rVV10 relaxation of a slab in our DFT code, 7 runs (90 to 240 atoms): 54 to 1,815 s each on 16 vCPUs (AMD EPYC, Intel Xeon).", "r²SCAN+rVV10 single point of a slab in our DFT code, 3 runs (240 atoms): 426 to 791 s each on 60 vCPUs (AMD EPYC, Intel Xeon).", "r²SCAN+rVV10 single point of a slab in our DFT code, 4 runs (90 to 150 atoms): 97 to 272 s each on 16 vCPUs (AMD EPYC, Intel Xeon)."]}